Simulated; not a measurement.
{"material": "Fm-3m BaTe(100) on Pm-3m CsHgF₃(100)", "family": "junctions of semiconductors and insulators", "design": {"substrate": "CsHgF3", "film": "BaTe", "fit": 1}, "method": "One abrupt interface between two stoichiometric slabs in vacuum, at 0 K, with the film strained to the substrate. Indices are on the axes of each space group's standard setting. Each crystal was relaxed beforehand in r²SCAN+rVV10 in VASP. The learned potential PET-MAD ranked its faces and endings, and with D3 chose the arrangement, and but for magnetic metals and some other magnets set the film's thinning and inner displacements and each slab's far face, which DFT holds as they are. r²SCAN+rVV10 in our DFT code (PAW, 480 eV, dipole correction) relaxed up to 6 Å on each side of the interface, and the same atoms of each slab alone, for up to three pairs of endings. The values are those of the pair with the highest work of separation less the cost of its two cuts, which is the potential's less what the bare slabs gain in DFT. Band edges are those of the unstrained bulk crystals in HSE06, plus any spin–orbit shift from r²SCAN in VASP, lined up by the atoms' potentials in each slab's middle, and followed to the interface along any field there.", "check_against_measurements": {"summary": "The valence offsets were compared with published measurements on 103 pairs, whatever face was measured, and the conduction offsets on 40, many of them derived from measured gaps. They were 0.91 and 0.93 eV off (root mean square). Half of the valence offsets were within 0.38 eV, but 19 missed by over 1 eV, and the worst by 3.9 eV. Sorted afterwards, those with a face that is said to be made neutral by a partly filled plane, or with a warning of a field, did no better than predicting no change, and those with a gap of over 6 eV were about 1.2 eV off. The work and the dipole are unchecked. About a fifth of the library was added after this comparison: most of its magnets, ordered alloys and semimetals, every crystal of over 24 atoms, and those with Pr, Nd or a noble gas.", "properties": {"valence offset": {"bar": "missed, with a mean error in a change of 0.92 eV, against a bar of 0.35 and 1.76 for predicting no change", "least_change_taken_as_resolved": "0.95 eV"}, "conduction offset": {"bar": "missed, with a mean error in a change of 0.70 eV, against a bar of 0.35 and 1.42 for predicting no change", "least_change_taken_as_resolved": "0.95 eV"}}}, "known_limit": "Our DFT code often warns that a k-mesh, which is shifted off Γ, lacks the crystal's symmetry. For 107 bulk crystals with that warning, the HSE06 gaps were within 0.1 eV of VASP's. Its effect on the slabs is untested.", "warnings": ["Nothing tests how far the two crystals would react in time, or whether this interface could be grown. Other faces, endings or oxygen contents can give very different values."], "caution": "Some of these results are doubtful; see the notes after them.", "substrate": {"formula": "CsHgF3", "space_group": "Pm-3m", "lattice_lengths_A": [4.573, 4.573, 4.573], "face": "(100)", "cells_in_the_ending": 1, "outer_planes_before_relaxing": "HgF₂, CsF at 2.3 Å", "on_the_relaxed_bare_face": "each element's outermost atom lies at a depth of 0.0 Å for Hg, 0.0 Å for F and 2.3 Å for Cs", "hse06_gap_eV": 2.33, "r2scan_rvv10_gap_without_spin_orbit_coupling_eV": 1.19, "spin_orbit_coupling_included": true, "bare_ionisation_energy_eV": 6.99, "bare_electron_affinity_eV": 4.66}, "film": {"formula": "BaTe", "space_group": "Fm-3m", "lattice_lengths_A": [7.02, 7.02, 7.02], "face": "(100)", "cells_in_the_ending": 1, "outer_planes_before_relaxing": "BaTe, BaTe at 3.5 Å", "on_the_relaxed_bare_face": "each element's outermost atom lies at a depth of 0.0 Å for Te and 0.1 Å for Ba", "note": "The lattice lengths are the unstrained crystal's, and the bare levels the strained film's.", "hse06_gap_eV": 2.04, "r2scan_rvv10_gap_without_spin_orbit_coupling_eV": 1.92, "spin_orbit_coupling_included": true, "bare_ionisation_energy_eV": 4.66, "bare_electron_affinity_eV": 2.61}, "fit": "4 cells of BaTe(100) on 5 of CsHgF₃(100), with [01-1] along [012], in 104.5 Å² and 173 atoms; the film is strained by +3.0% and +3.0% in the plane and −0.7% along its normal", "values": {"valence_offset_eV": 2.21, "conduction_offset_eV": 1.92, "work_of_separation_J_per_m2": 1.43, "shortest_distance_across_A": 2.47, "interface_dipole_eV": -0.13, "alignment": "staggered (type II), with the lower conduction edge in CsHgF₃ and the higher valence edge in BaTe"}, "standard_errors": {"valence_offset_eV": 0.2, "conduction_offset_eV": 0.2, "interface_dipole_eV": 0.2}, "definitions": {"valence_offset_eV": "The film's valence edge less the substrate's.", "conduction_offset_eV": "The film's conduction edge less the substrate's.", "work_of_separation_J_per_m2": "The energy to part the interface into two relaxed slabs, with the film still strained.", "shortest_distance_across_A": "The shortest distance between an atom of the substrate and one of the film.", "interface_dipole_eV": "How far joining raises the film's levels against the substrate's, from where a common vacuum level puts them.", "standard_errors": "Rough allowances for tied endings, a field in a slab, charge in r²SCAN's bands or a semimetal's gap on the k-mesh. They aren't statistical, and leave out the method's own error."}, "search": ["the learned potential PET-MAD, with D3's dispersion, relaxed 32 placings of 2 pairs of endings, and has a work of separation of 1.46 J/m² for this one", "CsHgF₃ ends, before relaxing and in one cell of its face, in HgF₂, CsF at 2.3 Å", "BaTe ends, before relaxing and in one cell of its face, in BaTe, BaTe at 3.5 Å"], "other_endings": ["in the same DFT with CsHgF₃ ending in CsF, HgF₂ at 2.3 Å, which ranks 1.11 J/m² behind: valence offset +2.55 eV, conduction offset +2.26 eV, dipole +1.24 eV and work of separation 0.32 J/m², with a bare ionisation energy of 5.97 eV for CsHgF₃ and Ba–F nearest across (its joined cell's furthest atom, of F, moved 0.81 Å; less sure, for a field in a slab and charge in r²SCAN's own bands)"], "bonding": "shortest distance across 2.47 Å (Ba–F, the film's atom first); contacts within 1.17 times their covalent radii and 0.7 Å of both atoms' shortest: Ba–F 12.4 per nm² at 2.47–2.87 Å, Te–Hg 3.8 per nm² at 2.63–2.66 Å", "structure": {"cell_A": [[4.573, 9.145, 0.0], [-9.145, 4.573, 0.0], [0.0, 0.0, 53.76]], "symbols": "Cs F Hg F F Cs F Hg F F Cs F Hg F F Cs F Hg F F Cs F Hg F F Cs F Hg F F Cs F Hg F F Cs F Hg F F Cs F Hg F F Cs F Hg F F Cs F Hg F F Cs F Hg F F Cs F Hg F F Cs F Hg F F Cs F Hg F F Cs F Hg F F Cs F Hg F F Cs F Hg F F Cs F Hg F F Cs F Hg F F Cs F Hg F F Cs F Hg F F Cs F Hg F F Cs F Hg F F Cs F Hg F F Ba Te Ba Te Ba Te Ba Te Ba Te Ba Te Ba Te Ba Te Ba Te Ba Te Ba Te Ba Te Ba Te Ba Te Ba Te Ba Te Ba Te Ba Te Ba Te Ba Te Ba Te Ba Te Ba Te Ba Te", "substrate_atoms": 125, "positions_from_the_learned_potential_A": [[-4.58, 4.57, 6.91], [-2.29, 6.86, 6.7], [-2.29, 6.86, 8.94], [-4.58, 6.85, 8.99], [-2.29, 4.57, 8.99], [-4.58, 4.57, 11.28], [-2.29, 6.86, 11.23], [-2.29, 6.86, 13.52], [-4.57, 6.86, 13.52], [-2.29, 4.57, 13.52], [-4.57, 4.57, 15.8], [-2.29, 6.86, 15.8], [-2.29, 6.86, 18.09], [-4.57, 6.86, 18.09], [-2.29, 4.57, 18.09], [-4.57, 4.57, 20.38], [-2.29, 6.86, 20.38], [-2.29, 6.86, 22.66], [-4.57, 6.86, 22.66], [-2.29, 4.57, 22.66], [-4.16, 4.14, 24.98], [-3.04, 6.86, 25.33], [-2.79, 7.02, 27.48], [-5.08, 5.48, 27.99], [-2.12, 4.45, 27.21], [-4.58, 9.14, 6.91], [-2.29, 11.43, 6.7], [-2.29, 11.43, 8.94], [-4.58, 11.42, 8.99], [-2.29, 9.15, 8.99], [-4.58, 9.14, 11.28], [-2.29, 11.43, 11.23], [-2.29, 11.43, 13.52], [-4.57, 11.43, 13.52], [-2.29, 9.15, 13.52], [-4.57, 9.15, 15.8], [-2.29, 11.43, 15.8], [-2.29, 11.43, 18.09], [-4.57, 11.43, 18.09], [-2.29, 9.15, 18.09], [-4.57, 9.15, 20.38], [-2.29, 11.43, 20.38], [-2.29, 11.43, 22.66], [-4.57, 11.43, 22.66], [-2.29, 9.15, 22.66], [-4.4, 9.49, 24.93], [-2.08, 11.31, 25.13], [-2.15, 12.08, 27.3], [-4.8, 11.57, 27.15], [-2.49, 9.66, 27.64], [4.57, 9.14, 6.91], [-6.87, 6.86, 6.7], [-6.86, 6.86, 8.94], [-0.0, 2.27, 8.99], [-6.87, 4.57, 8.99], [4.57, 9.14, 11.28], [-6.86, 6.86, 11.23], [-6.86, 6.86, 13.52], [0.0, 2.29, 13.52], [-6.86, 4.57, 13.52], [0.0, 0.0, 15.8], [-6.86, 6.86, 15.8], [-6.86, 6.86, 18.09], [0.0, 2.29, 18.09], [-6.86, 4.57, 18.09], [0.0, 0.0, 20.38], [-6.86, 6.86, 20.38], [-6.86, 6.86, 22.66], [0.0, 2.29, 22.66], [-6.86, 4.57, 22.66], [4.39, 8.92, 24.8], [-6.78, 7.77, 24.82], [-5.97, 6.71, 26.42], [0.97, 2.36, 27.31], [-6.81, 4.7, 25.85], [-0.01, 4.57, 6.91], [2.28, 6.86, 6.7], [2.28, 6.86, 8.94], [-0.0, 6.85, 8.99], [2.28, 4.57, 8.99], [-0.0, 4.57, 11.28], [2.28, 6.86, 11.23], [2.29, 6.86, 13.52], [0.0, 6.86, 13.52], [2.29, 4.57, 13.52], [0.0, 4.57, 15.8], [2.29, 6.86, 15.8], [2.29, 6.86, 18.09], [0.0, 6.86, 18.09], [2.29, 4.57, 18.09], [0.0, 4.57, 20.38], [2.29, 6.86, 20.38], [2.29, 6.86, 22.66], [0.0, 6.86, 22.66], [2.29, 4.57, 22.66], [-0.15, 4.62, 24.99], [2.15, 6.64, 25.09], [1.81, 6.51, 27.26], [-0.57, 7.41, 26.89], [-5.61, 8.42, 27.98], [-0.01, 9.14, 6.91], [-2.29, 2.29, 6.7], [-2.29, 2.29, 8.94], [-0.0, 11.42, 8.99], [2.28, 9.15, 8.99], [-0.0, 9.14, 11.28], [-2.29, 2.28, 11.23], [-2.29, 2.29, 13.52], [-0.0, 11.43, 13.52], [2.29, 9.15, 13.52], [0.0, 9.15, 15.8], [-2.29, 2.29, 15.8], [-2.29, 2.29, 18.09], [-0.0, 11.43, 18.09], [2.29, 9.15, 18.09], [0.0, 9.15, 20.38], [-2.29, 2.29, 20.38], [-2.29, 2.29, 22.66], [-0.0, 11.43, 22.66], [2.29, 9.15, 22.66], [0.0, 9.19, 24.74], [-1.93, 2.14, 25.19], [-1.56, 1.79, 27.32], [-4.14, 2.27, 27.64], [1.75, 8.84, 26.99], [-3.72, 7.75, 46.98], [-7.15, 6.61, 47.06], [-7.15, 6.62, 43.61], [-3.72, 7.76, 43.59], [-3.72, 7.76, 40.11], [-7.15, 6.62, 40.11], [-7.15, 6.62, 36.63], [-3.72, 7.76, 36.63], [-3.68, 7.72, 33.24], [-7.14, 6.67, 33.17], [-7.04, 6.76, 29.54], [-3.04, 7.37, 30.07], [-6.01, 3.18, 46.98], [-4.87, 11.18, 47.06], [-4.86, 11.19, 43.61], [-6.01, 3.19, 43.59], [-6.01, 3.19, 40.11], [-4.87, 11.19, 40.11], [-4.87, 11.19, 36.63], [-6.01, 3.19, 36.63], [-6.05, 3.13, 33.2], [-4.88, 11.13, 33.16], [-4.62, 10.4, 29.3], [-1.93, 12.38, 29.93], [0.85, 5.47, 46.98], [-2.58, 4.33, 47.06], [-2.57, 4.33, 43.61], [0.85, 5.47, 43.59], [0.85, 5.47, 40.11], [-2.58, 4.33, 40.11], [-2.58, 4.33, 36.63], [0.85, 5.47, 36.63], [0.83, 5.57, 33.05], [-2.62, 4.28, 33.18], [-3.15, 4.02, 29.38], [0.91, 5.6, 29.57], [-1.43, 0.89, 46.98], [-0.29, 8.9, 47.06], [-0.29, 8.9, 43.61], [-1.44, 0.9, 43.59], [-1.44, 0.9, 40.11], [-0.29, 8.9, 40.11], [-0.29, 8.9, 36.63], [-1.44, 0.9, 36.63], [-1.45, 0.91, 33.13], [-0.27, 8.95, 33.2], [-0.15, 9.15, 28.77], [-1.25, 0.95, 29.78]], "relaxed_positions_A": [[-4.58, 4.57, 6.91], [-2.29, 6.86, 6.7], [-2.29, 6.86, 8.94], [-4.58, 6.85, 8.99], [-2.29, 4.57, 8.99], [-4.58, 4.57, 11.28], [-2.29, 6.86, 11.23], [-2.29, 6.86, 13.52], [-4.57, 6.86, 13.52], [-2.29, 4.57, 13.52], [-4.57, 4.57, 15.8], [-2.29, 6.86, 15.8], [-2.29, 6.86, 18.09], [-4.57, 6.86, 18.09], [-2.29, 4.57, 18.09], [-4.57, 4.57, 20.38], [-2.29, 6.86, 20.38], [-2.29, 6.86, 22.66], [-4.57, 6.86, 22.66], [-2.29, 4.57, 22.66], [-4.15, 4.15, 24.98], [-2.85, 6.86, 25.16], [-2.76, 7.02, 27.36], [-5.09, 5.46, 28.01], [-2.14, 4.41, 27.14], [-4.58, 9.14, 6.91], [-2.29, 11.43, 6.7], [-2.29, 11.43, 8.94], [-4.58, 11.42, 8.99], [-2.29, 9.15, 8.99], [-4.58, 9.14, 11.28], [-2.29, 11.43, 11.23], [-2.29, 11.43, 13.52], [-4.57, 11.43, 13.52], [-2.29, 9.15, 13.52], [-4.57, 9.15, 15.8], [-2.29, 11.43, 15.8], [-2.29, 11.43, 18.09], [-4.57, 11.43, 18.09], [-2.29, 9.15, 18.09], [-4.57, 9.15, 20.38], [-2.29, 11.43, 20.38], [-2.29, 11.43, 22.66], [-4.57, 11.43, 22.66], [-2.29, 9.15, 22.66], [-4.41, 9.47, 24.96], [-2.11, 11.32, 25.03], [-2.16, 12.09, 27.25], [-4.81, 11.54, 27.07], [-2.47, 9.66, 27.53], [4.57, 9.14, 6.91], [-6.87, 6.86, 6.7], [-6.86, 6.86, 8.94], [-0.0, 2.27, 8.99], [-6.87, 4.57, 8.99], [4.57, 9.14, 11.28], [-6.86, 6.86, 11.23], [-6.86, 6.86, 13.52], [0.0, 2.29, 13.52], [-6.86, 4.57, 13.52], [0.0, 0.0, 15.8], [-6.86, 6.86, 15.8], [-6.86, 6.86, 18.09], [0.0, 2.29, 18.09], [-6.86, 4.57, 18.09], [0.0, 0.0, 20.38], [-6.86, 6.86, 20.38], [-6.86, 6.86, 22.66], [0.0, 2.29, 22.66], [-6.86, 4.57, 22.66], [4.38, 8.93, 24.85], [-6.76, 7.7, 24.78], [-5.99, 6.7, 26.45], [0.97, 2.32, 27.26], [-6.76, 4.71, 25.77], [-0.01, 4.57, 6.91], [2.28, 6.86, 6.7], [2.28, 6.86, 8.94], [-0.0, 6.85, 8.99], [2.28, 4.57, 8.99], [-0.0, 4.57, 11.28], [2.28, 6.86, 11.23], [2.29, 6.86, 13.52], [0.0, 6.86, 13.52], [2.29, 4.57, 13.52], [0.0, 4.57, 15.8], [2.29, 6.86, 15.8], [2.29, 6.86, 18.09], [0.0, 6.86, 18.09], [2.29, 4.57, 18.09], [0.0, 4.57, 20.38], [2.29, 6.86, 20.38], [2.29, 6.86, 22.66], [0.0, 6.86, 22.66], [2.29, 4.57, 22.66], [-0.11, 4.64, 25.02], [2.16, 6.67, 25.0], [1.86, 6.6, 27.26], [-0.53, 7.39, 26.84], [-5.64, 8.42, 27.93], [-0.01, 9.14, 6.91], [-2.29, 2.29, 6.7], [-2.29, 2.29, 8.94], [-0.0, 11.42, 8.99], [2.28, 9.15, 8.99], [-0.0, 9.14, 11.28], [-2.29, 2.28, 11.23], [-2.29, 2.29, 13.52], [0.0, 11.43, 13.52], [2.29, 9.15, 13.52], [0.0, 9.15, 15.8], [-2.29, 2.29, 15.8], [-2.29, 2.29, 18.09], [0.0, 11.43, 18.09], [2.29, 9.15, 18.09], [0.0, 9.15, 20.38], [-2.29, 2.29, 20.38], [-2.29, 2.29, 22.66], [0.0, 11.43, 22.66], [2.29, 9.15, 22.66], [-0.03, 9.19, 24.74], [-1.94, 2.16, 25.09], [-1.59, 1.86, 27.27], [-4.16, 2.27, 27.56], [1.77, 8.87, 26.89], [-3.73, 7.74, 46.95], [-7.16, 6.6, 47.03], [-7.16, 6.61, 43.58], [-3.74, 7.75, 43.55], [-3.74, 7.75, 40.08], [-7.16, 6.6, 40.08], [-7.16, 6.6, 36.59], [-3.74, 7.75, 36.59], [-3.69, 7.73, 33.23], [-7.15, 6.65, 33.1], [-7.05, 6.75, 29.54], [-3.07, 7.37, 29.96], [-6.02, 3.17, 46.95], [-4.88, 11.17, 47.03], [-4.87, 11.18, 43.58], [-6.02, 3.18, 43.55], [-6.02, 3.18, 40.08], [-4.88, 11.18, 40.08], [-4.88, 11.18, 36.59], [-6.02, 3.18, 36.59], [-6.05, 3.14, 33.2], [-4.88, 11.11, 33.07], [-4.62, 10.4, 29.27], [-1.94, 12.35, 29.89], [0.84, 5.46, 46.95], [-2.59, 4.32, 47.03], [-2.59, 4.32, 43.58], [0.84, 5.46, 43.55], [0.84, 5.46, 40.08], [-2.59, 4.32, 40.08], [-2.59, 4.32, 36.59], [0.84, 5.46, 36.59], [0.83, 5.55, 33.06], [-2.62, 4.27, 33.08], [-3.16, 4.02, 29.36], [0.9, 5.6, 29.51], [-1.45, 0.88, 46.95], [-0.31, 8.89, 47.03], [-0.3, 8.89, 43.58], [-1.45, 0.89, 43.55], [-1.45, 0.89, 40.08], [-0.31, 8.89, 40.08], [-0.31, 8.89, 36.59], [-1.45, 0.89, 36.59], [-1.46, 0.88, 33.13], [-0.28, 8.93, 33.1], [-0.15, 9.16, 28.74], [-1.26, 0.91, 29.71]], "largest_force_eV_per_A": 0.075}, "notes_on_the_results": {"warnings": ["In r²SCAN's narrower gaps the two crystals' bands overlap, so charge that passes between them may make the offsets too small.", "The joined cell has rearranged, moving an atom of F in CsHgF₃ by 1.7 Å, and another search could end elsewhere.", "The crystals have begun to react or mix, and the values include that. These atoms have lost at least half of their shortest bonds to their own crystal, and are bonded to the other: 1 F of CsHgF₃ (from Hg to Ba)."]}, "run_times": ["structure search with the learned potential PET-MAD and D3 (173 atoms): 753 s on 16 vCPUs (AMD EPYC).", "r²SCAN+rVV10 potentials and edges of a bulk crystal in our DFT code, 2 runs (2 to 5 atoms): 5 to 9 s each on 16 vCPUs (AMD EPYC).", "HSE06 band edges of a bulk crystal in our DFT code, 2 runs (2 to 5 atoms): 5 to 9 s each on 16 vCPUs (AMD EPYC).", "r²SCAN+rVV10 relaxation of a slab in our DFT code, 5 runs (48 to 173 atoms): 35 to 1,212 s each on 16 vCPUs (AMD EPYC, Intel Xeon).", "r²SCAN+rVV10 single point of a slab in our DFT code, 5 runs (48 to 173 atoms): 29 to 270 s each on 16 vCPUs (AMD EPYC, Intel Xeon)."]}